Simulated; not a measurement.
{"formula": "Ba3Al2Sb4", "space_group": "Pnma", "property": "band gap", "method": {"name": "HSE06, without phonons or spin–orbit coupling, but for the values that name the coupling", "program": "dft", "known_error": "In our tests on 150 semiconductors to which it gave 1 to 4 eV, HSE06 missed the measured gap by 0.3 eV on average, and was up to about 1 eV too narrow in ionic ones."}, "notes": ["The change that spin–orbit coupling makes to the gap is from HSE06 made self-consistent with it.", "HSE06's band edges weren't searched for again with the coupling, so its gap with that may really be narrower.", "In our tests on 16 gaps under 4 eV, HSE06 with the coupling was 0.2 eV narrower than measured on average, and it can be 1 eV narrower in an ionic crystal.", "Coordinates of k are in the reciprocal axes of the conventional cell."], "caution": "The crystal's structure or ground state is in some doubt; see the notes after the results.", "values": {"band_gap_eV": 1.06, "gap_type": "indirect", "valence_top_at": "Γ", "conduction_bottom_at": "zone-boundary point k = (0, 0.5, 0.5)", "least_direct_gap_eV": 1.21, "least_direct_gap_at": "Γ", "band_gap_with_spin_orbit_eV": 0.86, "least_direct_gap_with_spin_orbit_eV": 1.01}, "structure": {"cell": {"a": 7.904, "b": 12.442, "c": 12.642}, "sites": [["Ba", "4c", 0.0883, 0.25, 0.2482], ["Ba", "8d", 0.0878, 0.0709, 0.864], ["Al", "8d", 0.061, 0.1284, 0.5399], ["Sb", "4c", 0.3292, 0.25, 0.4722], ["Sb", "4c", 0.4047, 0.25, 0.8153], ["Sb", "8d", 0.1663, 0.5628, 0.6128]], "relaxed_in": "r²SCAN+rVV10", "starting_structure": "a guess, made by putting other elements into another crystal's structure, and relaxing or resizing it with learned potentials"}, "ground_state": {"method": "r²SCAN+rVV10", "program": "dft", "energy_above_hull_meV_per_atom": 3, "band_gap_eV": 0.85, "band_gap_with_spin_orbit_eV": 0.67, "magnetic_order": "none"}, "notes_on_the_results": {"notes": ["The remaining notes are on the crystal's structure and ground state.", "The ground state's band edges weren't searched for again with spin–orbit coupling, so its gap with that may be too wide."]}, "run_times": {"this_property": ["HSE06 single point with band energies, 2 runs (36 atoms, 4 k-points): 29 s (bands at 1 k-point) and 44 s (bands at 7 k-points) on 32 vCPUs (AMD EPYC).", "HSE06+SOC single point with band energies (36 atoms, 4 k-points, bands at 1 k-point): 2.6 min on 32 vCPUs (AMD EPYC).", "Together these used 2.0 vCPU-hours."]}}